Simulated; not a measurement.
{"material": "P4₁2₁2 SiO₂(001) on P4₂/nmc HfO₂(001)", "family": "junctions of semiconductors and insulators", "design": {"substrate": "HfO2 P4_2/nmc", "film": "SiO2 P4_12_12", "fit": 1}, "method": "One abrupt interface between two stoichiometric slabs in vacuum, at 0 K, with the film strained to the substrate. Indices are on the axes of each space group's standard setting. Each crystal was relaxed beforehand in r²SCAN+rVV10 in VASP. The learned potential PET-MAD ranked its faces and endings, and with D3 chose the arrangement, and but for magnetic metals and some other magnets set the film's thinning and inner displacements and each slab's far face, which DFT holds as they are. r²SCAN+rVV10 in our DFT code (PAW, 480 eV, dipole correction) relaxed up to 6 Å on each side of the interface, and the same atoms of each slab alone, for up to three pairs of endings. The values are those of the pair with the highest work of separation less the cost of its two cuts, which is the potential's less what the bare slabs gain in DFT. Band edges are those of the unstrained bulk crystals in HSE06, plus any spin–orbit shift from r²SCAN in VASP, lined up by the atoms' potentials in each slab's middle, and followed to the interface along any field there.", "check_against_measurements": {"summary": "The valence offsets were compared with published measurements on 103 pairs, whatever face was measured, and the conduction offsets on 40, many of them derived from measured gaps. They were 0.91 and 0.93 eV off (root mean square). Half of the valence offsets were within 0.38 eV, but 19 missed by over 1 eV, and the worst by 3.9 eV. Sorted afterwards, those with a face that is said to be made neutral by a partly filled plane, or with a warning of a field, did no better than predicting no change, and those with a gap of over 6 eV were about 1.2 eV off. The work and the dipole are unchecked. About a fifth of the library was added after this comparison: most of its magnets, ordered alloys and semimetals, every crystal of over 24 atoms, and those with Pr, Nd or a noble gas.", "properties": {"valence offset": {"bar": "missed, with a mean error in a change of 0.92 eV, against a bar of 0.35 and 1.76 for predicting no change", "least_change_taken_as_resolved": "0.95 eV"}, "conduction offset": {"bar": "missed, with a mean error in a change of 0.70 eV, against a bar of 0.35 and 1.42 for predicting no change", "least_change_taken_as_resolved": "0.95 eV"}}}, "warnings": ["Nothing tests how far the two crystals would react in time, or whether this interface could be grown. Other faces, endings or oxygen contents can give very different values."], "substrate": {"formula": "HfO2", "space_group": "P4_2/nmc", "lattice_lengths_A": [3.564, 3.564, 5.152], "face": "(001)", "cells_in_the_ending": 1, "outer_planes_before_relaxing": "O, Hf at 1.0 Å, O at 2.1 Å, O at 2.6 Å", "on_the_relaxed_bare_face": "each element's outermost atom lies at a depth of 0.0 Å for O and 0.9 Å for Hf", "hse06_gap_eV": 6.3, "r2scan_rvv10_gap_without_spin_orbit_coupling_eV": 5.16, "spin_orbit_coupling_included": true, "bare_ionisation_energy_eV": 9.07, "bare_electron_affinity_eV": 2.77}, "film": {"formula": "SiO2", "space_group": "P4_12_12", "lattice_lengths_A": [4.954, 4.954, 6.855], "face": "(001)", "cells_in_the_ending": 1, "outer_planes_before_relaxing": "O, Si at 1.3 Å, O at 1.7 Å, O at 2.5 Å", "on_the_relaxed_bare_face": "each element's outermost atom lies at a depth of 0.0 Å for O and 0.8 Å for Si", "note": "The lattice lengths are the unstrained crystal's, and the bare levels the strained film's.", "hse06_gap_eV": 7.56, "r2scan_rvv10_gap_without_spin_orbit_coupling_eV": 6.27, "spin_orbit_coupling_included": false, "bare_ionisation_energy_eV": 10.99, "bare_electron_affinity_eV": 3.43}, "fit": "1 cell of SiO₂(001) on 2 of HfO₂(001), with [010] along [110], in 25.4 Å² and 75 atoms; the film is strained by +1.8% and +1.8% in the plane and −0.7% along its normal", "values": {"valence_offset_eV": -0.65, "conduction_offset_eV": 0.6, "work_of_separation_J_per_m2": 3.06, "shortest_distance_across_A": 1.64, "interface_dipole_eV": 1.27, "alignment": "straddling (type I), with the lower conduction edge in HfO₂ and the higher valence edge in HfO₂"}, "standard_errors": {"work_of_separation_J_per_m2": 0.03, "valence_offset_eV": 0.01, "conduction_offset_eV": 0.01, "interface_dipole_eV": 0.13}, "definitions": {"valence_offset_eV": "The film's valence edge less the substrate's.", "conduction_offset_eV": "The film's conduction edge less the substrate's.", "work_of_separation_J_per_m2": "The energy to part the interface into two relaxed slabs, with the film still strained.", "shortest_distance_across_A": "The shortest distance between an atom of the substrate and one of the film.", "interface_dipole_eV": "How far joining raises the film's levels against the substrate's, from where a common vacuum level puts them.", "standard_errors": "Rough allowances for tied endings, a field in a slab, charge in r²SCAN's bands or a semimetal's gap on the k-mesh. They aren't statistical, and leave out the method's own error."}, "search": ["the learned potential PET-MAD, with D3's dispersion, relaxed 32 placings of 2 pairs of endings, and has a work of separation of 3.01 J/m² for this one", "HfO₂ ends, before relaxing and in one cell of its face, in O, Hf at 1.0 Å, O at 2.1 Å, O at 2.6 Å", "SiO₂ ends, before relaxing and in one cell of its face, in O, Si at 1.3 Å, O at 1.7 Å, O at 2.5 Å", "SiO₂ is chiral, and the search may have laid it in either hand"], "other_endings": ["in the same DFT with SiO₂ ending in O, Si at 0.4 Å, O at 0.9 Å, O at 1.7 Å, which ranks 0.01 J/m² behind: valence offset −0.67 eV, conduction offset +0.58 eV, dipole +1.01 eV and work of separation 2.99 J/m², with a bare ionisation energy of 10.75 eV for SiO₂ and Si–O nearest across (its joined cell's furthest atom, of O, moved 0.77 Å)", "another pair of endings ties with the first, in this ranking or in the potential's alone, so its values could have come first"], "bonding": "shortest distance across 1.64 Å (Si–O, the film's atom first); contacts within 1.17 times their covalent radii and 0.7 Å of both atoms' shortest: Si–O 3.9 per nm² at 1.64 Å, O–Hf 7.9 per nm² at 2.15–2.29 Å", "structure": {"cell_A": [[3.564, 3.564, 0.0], [-3.564, 3.564, 0.0], [0.0, 0.0, 50.4]], "symbols": "O Hf O O Hf O O Hf O O Hf O O Hf O O Hf O O Hf O O Hf O O Hf O O Hf O O Hf O O Hf O O Hf O O Hf O O Si O O Si O O Si O O Si O O Si O O Si O O Si O O Si O O Si O O Si O O Si O", "substrate_atoms": 42, "positions_from_the_learned_potential_A": [[-1.81, 3.57, 6.89], [1.76, 1.79, 7.83], [-0.02, 1.79, 8.76], [-1.8, 3.57, 9.49], [3.54, 3.56, 10.47], [-0.0, 1.78, 11.47], [-1.78, 3.56, 12.06], [1.78, 1.78, 13.08], [0.0, 1.78, 14.12], [-1.78, 3.56, 14.62], [0.0, 0.0, 15.65], [0.0, 1.78, 16.69], [-1.78, 3.56, 17.19], [1.78, 1.78, 18.23], [0.01, 1.61, 19.2], [-1.67, 3.56, 19.76], [-3.51, 3.61, 20.7], [-0.16, 1.79, 21.81], [-1.97, 3.55, 22.31], [1.44, 1.74, 23.39], [-0.23, 1.59, 24.41], [1.76, 3.57, 6.89], [1.76, 5.35, 7.83], [-0.02, 5.36, 8.76], [1.76, 3.57, 9.49], [-0.02, 3.56, 10.47], [-0.0, 5.35, 11.47], [1.78, 3.56, 12.06], [-1.78, 1.78, 13.08], [-0.0, 5.35, 14.12], [1.78, 3.56, 14.62], [0.0, 3.56, 15.65], [-0.0, 5.35, 16.69], [1.78, 3.56, 17.19], [-1.78, 1.78, 18.23], [-0.01, 5.51, 19.26], [1.66, 3.63, 19.93], [-0.05, 3.71, 21.02], [-0.43, 5.54, 21.86], [1.21, 3.71, 22.85], [-1.94, 2.0, 23.61], [-0.25, 5.58, 24.57], [-2.9, 3.6, 43.51], [-0.39, 0.66, 42.63], [1.69, 3.69, 42.32], [-0.16, 1.92, 41.65], [1.09, 2.79, 41.12], [-1.29, 5.38, 40.6], [0.59, 3.69, 39.89], [-0.35, 4.91, 39.38], [0.6, 6.13, 38.92], [-1.25, 4.41, 38.14], [-2.48, 3.48, 37.68], [-0.14, 0.85, 37.21], [-2.0, 2.55, 36.44], [-1.06, 1.33, 35.97], [1.56, 3.67, 35.51], [-0.14, 1.8, 34.74], [1.09, 2.74, 34.27], [-1.25, 5.36, 33.81], [0.61, 3.66, 33.04], [-0.33, 4.89, 32.57], [0.61, 6.12, 32.11], [-1.25, 4.41, 31.34], [-2.48, 3.48, 30.87], [-0.12, 0.87, 30.39], [-2.02, 2.54, 29.64], [-1.05, 1.34, 29.16], [1.62, 3.65, 28.69], [-0.16, 1.87, 27.92], [1.12, 2.73, 27.46], [-1.26, 5.3, 27.03], [0.69, 3.7, 26.22], [-0.63, 4.51, 25.76], [-1.74, 3.69, 24.93]], "relaxed_positions_A": [[-1.81, 3.57, 6.89], [1.76, 1.79, 7.83], [-0.02, 1.79, 8.76], [-1.8, 3.57, 9.49], [3.54, 3.56, 10.47], [-0.0, 1.78, 11.47], [-1.78, 3.56, 12.06], [1.78, 1.78, 13.08], [0.0, 1.78, 14.12], [-1.78, 3.56, 14.62], [0.0, 0.0, 15.65], [0.0, 1.78, 16.69], [-1.78, 3.56, 17.19], [1.78, 1.78, 18.23], [0.01, 1.62, 19.2], [-1.67, 3.56, 19.76], [-3.51, 3.62, 20.7], [-0.15, 1.79, 21.81], [-1.97, 3.55, 22.31], [1.43, 1.75, 23.37], [-0.23, 1.6, 24.4], [1.76, 3.57, 6.89], [1.76, 5.35, 7.83], [-0.02, 5.36, 8.76], [1.76, 3.57, 9.49], [-0.02, 3.56, 10.47], [-0.0, 5.35, 11.47], [1.78, 3.56, 12.06], [-1.78, 1.78, 13.08], [0.0, 5.35, 14.12], [1.78, 3.56, 14.62], [0.0, 3.56, 15.65], [0.0, 5.35, 16.69], [1.78, 3.56, 17.19], [-1.78, 1.78, 18.23], [-0.01, 5.5, 19.26], [1.66, 3.63, 19.92], [-0.06, 3.72, 21.01], [-0.43, 5.54, 21.85], [1.21, 3.72, 22.84], [-1.93, 2.0, 23.6], [-0.25, 5.58, 24.56], [-2.9, 3.61, 43.5], [-0.39, 0.67, 42.61], [1.69, 3.7, 42.3], [-0.16, 1.93, 41.63], [1.09, 2.8, 41.1], [-1.29, 5.39, 40.59], [0.59, 3.7, 39.87], [-0.35, 4.91, 39.37], [0.59, 6.14, 38.91], [-1.25, 4.42, 38.13], [-2.48, 3.48, 37.66], [-0.14, 0.86, 37.2], [-2.01, 2.56, 36.43], [-1.06, 1.34, 35.96], [1.56, 3.68, 35.5], [-0.14, 1.81, 34.72], [1.09, 2.75, 34.26], [-1.25, 5.37, 33.8], [0.61, 3.67, 33.02], [-0.33, 4.9, 32.56], [0.61, 6.13, 32.1], [-1.25, 4.42, 31.32], [-2.48, 3.48, 30.86], [-0.12, 0.88, 30.39], [-2.02, 2.55, 29.63], [-1.05, 1.35, 29.15], [1.62, 3.65, 28.68], [-0.16, 1.88, 27.91], [1.12, 2.74, 27.45], [-1.26, 5.3, 27.02], [0.69, 3.71, 26.22], [-0.64, 4.51, 25.75], [-1.74, 3.68, 24.93]], "largest_force_eV_per_A": 0.067}, "notes_on_the_results": {"warnings": ["Alone, the slab of SiO₂ has rearranged, moving an atom of O by 1.4 Å, much as in the joined cell. Its bare levels are that slab's, and the work is measured against it."]}, "run_times": ["structure search with the learned potential PET-MAD and D3 (75 atoms): 282 s on 16 vCPUs (Intel Xeon).", "r²SCAN+rVV10 potentials and edges of a bulk crystal in our DFT code, 2 runs (6 to 12 atoms): 4 s each on 16 vCPUs (AMD EPYC).", "HSE06 band edges of a bulk crystal in our DFT code, 2 runs (6 to 12 atoms): 7 to 8 s each on 16 vCPUs (AMD EPYC).", "r²SCAN+rVV10 relaxation of a slab in our DFT code, 5 runs (33 to 75 atoms): 31 to 101 s each on 16 vCPUs (AMD EPYC, Intel Xeon).", "r²SCAN+rVV10 single point of a slab in our DFT code, 5 runs (33 to 75 atoms): 7 to 50 s each on 16 vCPUs (AMD EPYC, Intel Xeon)."]}